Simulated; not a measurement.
{"material": "A monolayer of AgScP₂S₆, of CuInP₂S₆'s type, with 180° walls", "method": "Plane-wave PAW DFT in VASP, with static nuclei and no spin or spin–orbit coupling, for a free-standing layer. The layer's type of structure is assumed, and it may never have been made in that form. The FFT grids are set by hand, so that compared runs share them, and VASP warns wherever one is under its accurate size.", "definitions": "The cell is hexagonal, with 10 atoms. The polar shift is the height of the mobile ion (Cu or Ag) over the middle of the chalcogens' two planes.", "known_errors": ["These walls weren't checked against measurements. Their energy follows the depth of the polar well, which differs widely between the methods."], "notes_on_the_results": {"doubts": ["No result for r²SCAN+rVV10: The layer has no polar well, and so no wall.", "No result for PBEsol: The layer has no polar well, and so no wall.", "No result for LDA: The layer has no polar well, and so no wall."]}, "run_times": ["r²SCAN+rVV10 relaxation in VASP, 3 runs (10 atoms): 271 to 1,853 s each on 16 vCPUs (AMD EPYC, Intel Xeon).", "r²SCAN+rVV10 relaxation in VASP (10 atoms): 166 s on 8 vCPUs (Intel Xeon).", "PBEsol relaxation in VASP, 2 runs (10 atoms): 63 to 1,273 s each on 8 vCPUs (AMD EPYC, Intel Xeon).", "LDA relaxation in VASP, 2 runs (10 atoms): 66 to 1,186 s each on 8 vCPUs (AMD EPYC, Intel Xeon)."]}